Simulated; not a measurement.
{"formula": "KEuCuH4", "space_group": "P2_1/m", "property": "effective masses", "method": {"name": "r²SCAN without spin–orbit coupling or phonons, as the bare bands' conductivity masses, averaged over each edge's carriers at 300 K", "program": "The DFT code and BoltzTraP2 26.3.1", "known_error": "We have no test on magnets or on bands as narrow as its holes', whose masses depend strongly on the functional, and whose real carriers often hop as small polarons."}, "notes": ["A carrier's mass is the harmonic mean over directions.", "The distance to the next band is the least at one k-point, among the states within 0.1 eV of the edge.", "A density-of-states mass is that of one band with both spins which would hold as many carriers.", "Spin–orbit coupling on its heavy atoms can change the masses markedly.", "The moments are held in their order, which a real crystal may have lost at 300 K. Another order, even of nearly the same energy, can halve or double a heavy mass.", "Values are capped at 50 mₑ. A heavier mass is only rough, and the interpolation's noise can make it far too light.", "r²SCAN puts europium's filled 4f states too high, so the holes here may be theirs where a real crystal's aren't.", "Coordinates of k are in the reciprocal axes of the conventional cell.", "The remaining notes are on the crystal's structure and ground state.", "r²SCAN can make the volume of a compound of divalent Eu 5% too small.", "r²SCAN puts europium's filled 4f states too high, so the real gap may be much wider than r²SCAN's.", "r²SCAN can choose the wrong magnetic order, or give one to a crystal that really has none."], "caution": "Some of these results are doubtful; see the notes after them.", "structure": {"cell": {"a": 5.363, "b": 5.408, "c": 7.543, "beta": 96.5}, "sites": [["K", "2e", 0.2378, 0.25, 0.4], ["Eu", "2e", 0.7189, 0.25, 0.9812], ["Cu", "2e", 0.204, 0.25, 0.8069], ["H", "2e", 0.2044, 0.25, 0.0258], ["H", "2e", 0.9265, 0.25, 0.703], ["H", "4f", 0.3863, 0.0169, 0.7719]], "relaxed_in": "r²SCAN", "starting_structure": "a guess, made by putting other elements into another crystal's structure, and relaxing or resizing it with learned potentials"}, "values": {"electron_mass_mₑ": 0.72, "electron_masses_by_direction_mₑ": {"along b": 0.6, "at 3° from the normal to the bc plane": 0.72, "at 3° from c": 0.93}, "electron_density_of_states_mass_mₑ": 1.1, "effective_density_of_conduction_states_at_300_K_per_cm3": 3e+19, "conduction_bottom_at": "near k = (0.34, 0.36, −0.01)", "distance_to_the_next_conduction_band_of_its_spin_eV": 0.19, "distance_to_the_conduction_bottom_of_the_other_spin_eV": 0.4, "hole_mass_mₑ": "over 50", "hole_masses_by_direction_mₑ": {"along b": "over 50", "along a": "over 50", "normal to the ab plane": "over 50"}, "hole_density_of_states_mass_mₑ": 49, "effective_density_of_valence_states_at_300_K_per_cm3": 8.7e+21, "valence_top_at": "near k = (0.34, 0.36, 0.19)", "distance_to_the_next_valence_band_of_its_spin_eV": 0.0, "distance_to_the_valence_top_of_the_other_spin_eV": 1.78}, "ground_state": {"method": "r²SCAN", "program": "dft", "energy_above_hull_meV_per_atom": 0, "magnetic_order": "ferromagnetic", "kind_of_order_is_decided_in_this_method": false}, "notes_on_the_results": {"notes": ["The valence band comes within 0.02 eV of its top at a point near k = (0.34, 0.36, −0.01) too.", "Holes, whose edge lies at a point near k = (0.34, 0.36, 0.19): 120 mₑ along b, 130 along a and 1400 normal to the ab plane, with a harmonic mean of 180. Their band comes within 0.02 eV of that edge at a point near k = (0.34, 0.36, −0.01), where the gap counts as direct. Their density-of-states mass, that of one band with both spins which would hold as many carriers as all their valleys do, is 49.5 mₑ. At the edge's own wavevector, the next band of its spin lies 0.02 eV lower. Among the states within 0.1 eV of the edge, that vertical distance falls to zero. The other spin's edge lies about 1.78 eV lower.", "The gap of these bands, 0.58 eV, is well under HSE06's, 2.23, so their edges may be other states than the real ones, or have other shapes.", "A check of the slopes at some points suggests that the interpolation makes the holes about 9% too heavy.", "The remaining notes are on the crystal's structure and ground state.", "The magnetic order is undecided, since the lowest states are too close to rank with confidence.", "The gap depends on the order: in r²SCAN and on the same k-points, another state, with opposed spins and no net moment, has a gap that is 0.09 eV wider."]}, "run_times": {"this_property": ["r²SCAN single point with band energies, 7 runs (14 atoms, 200 k-points, spin-polarised): from 8 s (bands at 9 k-points) to 38 s (bands at 251 k-points) on 16 vCPUs, summing to 2.4 min.", "BoltzTraP2, band interpolation and Boltzmann transport (14 atoms, 17 bands, 582 irreducible k-points): 44 s on 4 vCPUs (AMD EPYC).", "Together these used 41 vCPU-minutes."]}}